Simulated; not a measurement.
{"material": "P6/mmm TiB₂(10-11) on I-42d CdSnP₂(110)", "family": "metals on semiconductors and insulators", "design": {"substrate": "CdSnP2", "film": "TiB2", "fit": 1}, "method": "One abrupt interface between two stoichiometric slabs in vacuum, at 0 K, with the film strained to the substrate. Indices are on the axes of each space group's standard setting. Each crystal was relaxed beforehand in r²SCAN+rVV10 in VASP. The learned potential PET-MAD ranked its faces and endings, and with D3 chose the arrangement, and but for magnetic metals and some other magnets set the film's thinning and inner displacements and each slab's far face, which DFT holds as they are. r²SCAN+rVV10 in our DFT code (PAW, 480 eV, dipole correction) relaxed up to 6 Å on each side of the interface, and the same atoms of each slab alone, for up to three pairs of endings. The values are those of the pair with the highest work of separation less the cost of its two cuts, which is the potential's less what the bare slabs gain in DFT. Band edges are those of the unstrained bulk crystals in HSE06, plus any spin–orbit shift from r²SCAN in VASP, lined up by the atoms' potentials in each slab's middle, and followed to the interface along any field there.", "check_against_measurements": {"summary": "The barriers were compared with published measurements on 249 pairs, whatever face was measured and with a pair's two barriers related by its measured gap, and were 0.45 eV off for electrons and 0.53 for holes (root mean square), with the largest misses on wide gaps. Their differences between two substrates under one metal beat predicting none, though for electrons only narrowly without the gaps of over 5 eV, but those between two metals on one substrate didn't: they were 0.44 eV off against 0.38, though 70% of those measured at 0.2 eV or more had the right sign. The works were compared with those of 62 pairs, mostly from liquid drops on ceramics or glass and then raised by 28% (the median by which the solid metals' calculated surface energies exceed their liquids' measured surface tensions), and were 0.76 J/m² too high on average, most of all on nitrides, SiC and diamond, and their differences were worse than predicting none (1.04 against 0.54 J/m²). The dipole is unchecked. Where two metals' barriers were calculated to differ by 0.65 eV or more, the measured difference was typically a third of that, so a ranking of metals is the calculation's, and may not hold in real contacts. The 25 electron barriers that were calculated at 0.6 eV or less, with 1.5 eV or more for holes, were 0.5 eV too low on average. About a fifth of the library was added after this comparison: most of its magnets, ordered alloys and semimetals, every crystal of over 24 atoms, and those with Pr, Nd or a noble gas. Eleven electron barriers with those metals, seven of them Cr's, were then 0.77 eV off, or 0.43 without Cr on BN, which was 2.2 eV too low. Three more were stopped unfinished.", "properties": {"electron barrier": {"bar": "missed, with an error in a change of substrate of 0.63 eV, against a bar of 0.40 and 1.31 for predicting no change", "least_change_taken_as_resolved": "0.65 eV"}, "hole barrier": {"bar": "missed, with an error in a change of substrate of 0.80 eV, against a bar of 0.40 and 1.71 for predicting no change", "least_change_taken_as_resolved": "0.8 eV"}}, "failed": {"a barrier's change between two metals on one substrate": "an error of 0.44 eV, against a bar of 0.40 and 0.38 for predicting no change", "work of separation": "an error in a change of 1.04 J/m², against a bar of 0.45 and 0.54 for predicting no change"}}, "known_limit": "Against measurements of liquid metals on crystals with a gap, this method's works of separation did worse than predicting no change. They are those of ideal, clean faces, and can be many times the measured ones, above all on diamond, SiC and nitrides. Our DFT code often warns that a k-mesh, which is shifted off Γ, lacks the crystal's symmetry. For 107 bulk crystals with that warning, the HSE06 gaps were within 0.1 eV of VASP's. Its effect on the slabs is untested.", "warnings": ["Nothing tests how far the two crystals would react in time, or whether this interface could be grown. Other faces, endings or oxygen contents can give very different values."], "caution": "Some of these results are doubtful; see the notes after them.", "substrate": {"formula": "CdSnP2", "space_group": "I-42d", "lattice_lengths_A": [5.911, 5.911, 11.564], "face": "(110)", "cells_in_the_ending": 1, "outer_planes_before_relaxing": "CdSnP₂, CdSnP₂ at 2.1 Å", "on_the_relaxed_bare_face": "each element's outermost atom lies at a depth of 0.0 Å for P, 0.8 Å for Cd and 0.8 Å for Sn", "hse06_gap_eV": 1.2, "r2scan_rvv10_gap_without_spin_orbit_coupling_eV": 0.82, "spin_orbit_coupling_included": true, "bare_ionisation_energy_eV": 5.59, "bare_electron_affinity_eV": 4.39}, "film": {"formula": "TiB2", "space_group": "P6/mmm", "lattice_lengths_A": [3.026, 3.026, 3.219], "face": "(10-11)", "cells_in_the_ending": 1, "outer_planes_before_relaxing": "B, Ti at 0.3 Å, B at 0.7 Å, B at 2.0 Å", "on_the_relaxed_bare_face": "each element's outermost atom lies at a depth of 0.0 Å for B and 0.3 Å for Ti", "note": "The lattice lengths are the unstrained crystal's, and the bare levels the strained film's.", "bare_work_function_eV": 4.62}, "fit": "8 cells of TiB₂(10-11) on 2 of CdSnP₂(110), with [10-1-2] along [1-10], in 96.7 Å² and 232 atoms; the film is strained by +0.7% and −4.5% in the plane and +0.6% along its normal", "values": {"electron_barrier_eV": 0.16, "hole_barrier_eV": 1.04, "work_of_separation_J_per_m2": 1.97, "shortest_distance_across_A": 1.92, "interface_dipole_eV": 0.06}, "standard_errors": {"electron_barrier_eV": 0.2, "hole_barrier_eV": 0.2, "interface_dipole_eV": 0.2}, "definitions": {"electron_barrier_eV": "The substrate's conduction edge less the Fermi level.", "hole_barrier_eV": "The Fermi level less the substrate's valence edge.", "work_of_separation_J_per_m2": "The energy to part the interface into two relaxed slabs, with the film still strained.", "shortest_distance_across_A": "The shortest distance between an atom of the substrate and one of the film.", "interface_dipole_eV": "How far joining raises the film's levels against the substrate's, from where a common vacuum level puts them.", "standard_errors": "Rough allowances for tied endings, a field in a slab, charge in r²SCAN's bands or a semimetal's gap on the k-mesh. They aren't statistical, and leave out the method's own error."}, "search": ["the learned potential PET-MAD, with D3's dispersion, relaxed 32 placings, and has a work of separation of 2.27 J/m² for this one", "CdSnP₂ ends, before relaxing and in one cell of its face, in CdSnP₂, CdSnP₂ at 2.1 Å", "TiB₂ ends, before relaxing and in one cell of its face, in B, Ti at 0.3 Å, B at 0.7 Å, B at 2.0 Å"], "other_endings": [], "bonding": "shortest distance across 1.92 Å (B–P, the film's atom first); contacts within 1.17 times their covalent radii and 0.7 Å of both atoms' shortest: B–P 4.1 per nm² at 1.92–2.01 Å, B–Cd 4.1 per nm² at 2.28–2.60 Å, B–Sn 3.1 per nm² at 2.34–2.60 Å, Ti–P 8.3 per nm² at 2.42–2.62 Å, Ti–Sn 1.0 per nm² at 2.82 Å, Ti–Cd 2.1 per nm² at 3.00–3.07 Å", "structure": {"cell_A": [[4.898, 6.775, 0.0], [-9.371, 6.775, 0.0], [0.0, 0.0, 48.0]], "symbols": "P Cd Sn P P Cd Sn P P Cd Sn P P Cd Sn P P Cd Sn P P Cd Sn P P Cd Sn P P Cd Sn P P Cd Sn P P Cd Sn P P Cd Sn P P Cd Sn P P Cd Sn P P Cd Sn P P Cd Sn P P Cd Sn P P Cd Sn P P Cd Sn P P Cd Sn P P Cd Sn P P Cd Sn P P Cd Sn P B Ti B B Ti B B Ti B B Ti B B Ti B B Ti B B Ti B B Ti B B Ti B B Ti B B Ti B B Ti B B Ti B B Ti B B Ti B B Ti B B Ti B B Ti B B Ti B B Ti B B Ti B B Ti B B Ti B B Ti B B Ti B B Ti B B Ti B B Ti B B Ti B B Ti B B Ti B B Ti B B Ti B B Ti B B Ti B B Ti B B Ti B B Ti B B Ti B B Ti B B Ti B B Ti B B Ti B B Ti B B Ti B B Ti B B Ti B B Ti B", "substrate_atoms": 88, "positions_from_the_learned_potential_A": [[2.39, 6.08, 7.05], [2.16, 3.69, 7.82], [4.49, 6.94, 7.84], [-0.14, 2.6, 7.32], [-1.05, 5.94, 9.47], [-5.75, 6.76, 9.36], [-1.15, 3.43, 9.47], [-5.75, 9.33, 9.55], [0.04, 2.58, 11.55], [-0.01, 0.01, 11.62], [2.43, 3.39, 11.6], [2.46, 5.91, 11.58], [-5.77, 9.29, 13.64], [-1.12, 3.39, 13.67], [-5.8, 6.78, 13.67], [-1.05, 5.95, 13.71], [2.52, 5.95, 15.73], [2.45, 3.39, 15.76], [0.0, 0.0, 15.76], [0.03, 2.51, 15.8], [-1.08, 5.9, 17.82], [1.33, 6.78, 17.85], [-1.12, 3.39, 17.85], [-5.73, 9.34, 17.89], [0.07, 2.57, 19.91], [0.0, 0.0, 19.94], [2.45, 3.39, 19.94], [2.48, 5.9, 19.98], [-5.77, 9.29, 22.0], [-1.12, 3.39, 22.03], [-5.8, 6.78, 22.03], [-1.05, 5.95, 22.07], [2.54, 5.96, 24.09], [2.39, 3.41, 24.03], [0.01, 0.05, 24.09], [0.01, 2.56, 24.19], [-1.01, 5.96, 26.14], [1.34, 7.01, 26.05], [-1.05, 3.41, 26.33], [-5.83, 9.19, 26.04], [0.21, 2.4, 28.47], [4.24, 6.46, 28.05], [-6.6, 9.88, 28.33], [1.54, 6.6, 28.6], [-4.75, 6.08, 7.05], [-4.97, 3.69, 7.82], [-2.65, 6.94, 7.84], [-2.37, 9.37, 7.32], [-8.19, 5.94, 9.47], [1.39, 6.76, 9.36], [-3.39, 10.2, 9.47], [-3.51, 2.55, 9.55], [-2.2, 9.36, 11.55], [-2.25, 6.79, 11.62], [0.19, 10.16, 11.6], [-4.67, 5.91, 11.58], [1.36, 9.29, 13.64], [-3.35, 10.16, 13.67], [1.33, 6.78, 13.67], [-8.18, 5.95, 13.71], [-4.61, 5.95, 15.73], [-4.69, 3.39, 15.76], [-2.24, 6.78, 15.76], [-2.2, 9.29, 15.8], [-3.32, 12.68, 17.82], [-5.8, 6.78, 17.85], [-3.35, 10.16, 17.85], [-3.49, 2.57, 17.89], [-2.16, 9.34, 19.91], [-2.24, 6.78, 19.94], [-4.69, 3.39, 19.94], [-4.65, 5.9, 19.98], [1.36, 9.29, 22.0], [-3.35, 10.16, 22.03], [1.33, 6.78, 22.03], [-8.18, 5.95, 22.07], [-4.66, 5.95, 24.13], [-4.62, 3.4, 24.11], [-2.28, 6.77, 24.11], [-2.15, 9.3, 24.2], [-3.47, 12.69, 26.21], [-5.86, 6.66, 26.31], [-3.53, 10.16, 26.13], [-3.42, 2.72, 26.24], [-3.21, 9.89, 28.63], [-2.1, 6.49, 28.29], [-0.28, 10.03, 28.01], [-4.66, 5.81, 28.5], [1.17, 3.75, 40.95], [0.99, 5.96, 40.62], [-0.38, 4.08, 40.44], [-1.01, 3.21, 38.98], [1.22, 3.82, 38.62], [-0.17, 1.9, 38.29], [0.47, 5.25, 36.93], [-0.92, 3.33, 36.6], [1.31, 3.95, 36.26], [0.67, 3.05, 34.9], [0.55, 5.37, 34.56], [-0.84, 3.44, 34.23], [2.14, 5.09, 32.87], [0.74, 3.17, 32.54], [0.65, 5.48, 32.17], [-0.01, 4.61, 30.78], [2.28, 5.19, 30.47], [0.82, 3.31, 30.16], [-1.17, 5.44, 40.95], [-1.36, 7.66, 40.62], [-2.72, 5.77, 40.44], [-3.35, 4.9, 38.98], [-1.12, 5.52, 38.62], [-2.51, 3.6, 38.29], [-1.87, 6.94, 36.93], [-3.26, 5.02, 36.6], [-1.03, 5.64, 36.26], [-1.68, 4.75, 34.9], [-1.79, 7.06, 34.56], [-3.18, 5.14, 34.22], [-0.2, 6.79, 32.85], [-1.59, 4.87, 32.54], [-1.7, 7.17, 32.17], [-2.34, 6.28, 30.78], [-0.08, 6.91, 30.48], [-1.53, 4.94, 30.19], [2.45, 7.98, 40.95], [-2.63, 3.42, 40.62], [0.9, 8.31, 40.44], [0.27, 7.44, 38.98], [2.5, 8.06, 38.62], [1.11, 6.14, 38.29], [-3.15, 2.71, 36.93], [0.36, 7.56, 36.6], [2.59, 8.18, 36.26], [1.94, 7.29, 34.9], [-3.07, 2.83, 34.56], [0.44, 7.68, 34.22], [-1.48, 2.56, 32.87], [2.03, 7.4, 32.52], [-2.98, 2.94, 32.19], [1.3, 8.84, 30.78], [-1.37, 2.71, 30.52], [2.17, 7.58, 30.12], [-3.52, 7.14, 40.95], [-3.7, 9.35, 40.62], [-5.06, 7.46, 40.44], [-5.69, 6.59, 38.98], [-3.46, 7.21, 38.62], [-4.85, 5.29, 38.29], [-4.21, 8.64, 36.93], [-5.6, 6.72, 36.6], [-3.37, 7.34, 36.26], [-4.02, 6.44, 34.9], [-4.13, 8.75, 34.56], [-5.52, 6.83, 34.23], [-2.55, 8.48, 32.86], [-3.94, 6.55, 32.52], [-4.05, 8.87, 32.17], [-4.71, 7.99, 30.79], [-2.44, 8.6, 30.52], [-3.87, 6.7, 30.13], [0.1, 9.68, 40.95], [-4.98, 5.12, 40.62], [-1.44, 10.01, 40.44], [-2.07, 9.13, 38.98], [0.16, 9.75, 38.62], [-1.23, 7.83, 38.29], [-5.49, 4.4, 36.93], [-1.98, 9.26, 36.6], [0.25, 9.88, 36.26], [-0.4, 8.98, 34.9], [-5.41, 4.52, 34.56], [-1.9, 9.37, 34.22], [-3.82, 4.25, 32.86], [-0.31, 9.1, 32.52], [-5.33, 4.64, 32.18], [-1.07, 10.52, 30.82], [-3.72, 4.37, 30.49], [-0.2, 9.22, 30.17], [-5.86, 8.83, 40.95], [-6.04, 11.04, 40.62], [-7.41, 9.16, 40.44], [-8.04, 8.29, 38.98], [-5.81, 8.9, 38.62], [-7.2, 6.98, 38.29], [-6.56, 10.33, 36.93], [-7.95, 8.41, 36.6], [-5.72, 9.03, 36.26], [-6.36, 8.13, 34.9], [-6.47, 10.45, 34.56], [-7.87, 8.52, 34.23], [-4.89, 10.17, 32.87], [-6.28, 8.25, 32.54], [-6.4, 10.56, 32.2], [-7.07, 9.64, 30.88], [-4.82, 10.3, 30.49], [-6.22, 8.35, 30.17], [-2.24, 11.37, 40.95], [-7.32, 6.81, 40.62], [-3.79, 11.7, 40.44], [-4.42, 10.83, 38.98], [-2.19, 11.44, 38.62], [-3.57, 9.52, 38.29], [-7.84, 6.1, 36.93], [-4.33, 10.95, 36.6], [-2.1, 11.57, 36.26], [-2.74, 10.67, 34.9], [-7.75, 6.21, 34.56], [-4.24, 11.06, 34.23], [-6.16, 5.94, 32.87], [-2.66, 10.78, 32.52], [-7.67, 6.32, 32.19], [-3.39, 12.22, 30.78], [-6.07, 6.09, 30.53], [-2.53, 10.95, 30.09], [-4.58, 13.06, 40.95], [-0.29, 1.73, 40.62], [3.24, 6.62, 40.44], [2.61, 5.75, 38.98], [-4.53, 13.14, 38.62], [-5.92, 11.22, 38.29], [-0.81, 1.02, 36.93], [2.7, 5.87, 36.6], [-4.44, 13.26, 36.26], [-5.09, 12.37, 34.9], [-0.72, 1.13, 34.56], [2.78, 5.99, 34.23], [-8.51, 7.63, 32.87], [-5.0, 12.49, 32.54], [-0.64, 1.25, 32.19], [3.63, 7.14, 30.83], [-8.41, 7.74, 30.51], [-4.9, 12.6, 30.25]], "relaxed_positions_A": [[2.39, 6.08, 7.05], [2.16, 3.69, 7.82], [4.49, 6.94, 7.84], [-0.14, 2.6, 7.32], [-1.05, 5.94, 9.47], [-5.75, 6.76, 9.36], [-1.15, 3.43, 9.47], [-5.75, 9.33, 9.55], [0.04, 2.58, 11.55], [-0.01, 0.01, 11.62], [2.43, 3.39, 11.6], [2.46, 5.91, 11.58], [-5.77, 9.29, 13.64], [-1.12, 3.39, 13.67], [-5.8, 6.78, 13.67], [-1.05, 5.95, 13.71], [2.52, 5.95, 15.73], [2.45, 3.39, 15.76], [0.0, 0.0, 15.76], [0.03, 2.51, 15.8], [-1.08, 5.9, 17.82], [1.33, 6.78, 17.85], [-1.12, 3.39, 17.85], [-5.73, 9.34, 17.89], [0.07, 2.57, 19.91], [0.0, 0.0, 19.94], [2.45, 3.39, 19.94], [2.48, 5.9, 19.98], [-5.77, 9.29, 22.0], [-1.12, 3.39, 22.03], [-5.8, 6.78, 22.03], [-1.05, 5.95, 22.07], [2.55, 5.95, 24.08], [2.37, 3.42, 24.01], [0.02, 0.06, 24.1], [0.01, 2.57, 24.17], [-0.98, 5.99, 26.13], [1.38, 7.03, 26.05], [-0.98, 3.44, 26.36], [-5.81, 9.18, 25.99], [0.24, 2.39, 28.49], [4.15, 6.14, 28.06], [-6.57, 9.78, 28.33], [1.5, 6.58, 28.61], [-4.75, 6.08, 7.05], [-4.97, 3.69, 7.82], [-2.65, 6.94, 7.84], [-2.37, 9.37, 7.32], [-8.19, 5.94, 9.47], [1.39, 6.76, 9.36], [-3.39, 10.2, 9.47], [-3.51, 2.55, 9.55], [-2.2, 9.36, 11.55], [-2.25, 6.79, 11.62], [0.19, 10.16, 11.6], [-4.67, 5.91, 11.58], [1.36, 9.29, 13.64], [-3.35, 10.16, 13.67], [1.33, 6.78, 13.67], [-8.18, 5.95, 13.71], [-4.61, 5.95, 15.73], [-4.69, 3.39, 15.76], [-2.24, 6.78, 15.76], [-2.2, 9.29, 15.8], [-3.32, 12.68, 17.82], [-5.8, 6.78, 17.85], [-3.35, 10.16, 17.85], [-3.49, 2.57, 17.89], [-2.16, 9.34, 19.91], [-2.24, 6.78, 19.94], [-4.69, 3.39, 19.94], [-4.65, 5.9, 19.98], [1.36, 9.29, 22.0], [-3.35, 10.16, 22.03], [1.33, 6.78, 22.03], [-8.18, 5.95, 22.07], [-4.67, 5.92, 24.12], [-4.59, 3.37, 24.16], [-2.29, 6.76, 24.11], [-2.14, 9.29, 24.19], [-3.46, 12.7, 26.22], [-5.83, 6.65, 26.35], [-3.52, 10.16, 26.11], [-3.34, 2.74, 26.29], [-3.25, 9.86, 28.64], [-2.06, 6.56, 28.29], [-0.3, 10.02, 27.99], [-4.63, 5.82, 28.52], [1.15, 3.75, 40.98], [0.97, 5.96, 40.65], [-0.4, 4.07, 40.47], [-1.03, 3.2, 39.01], [1.2, 3.82, 38.65], [-0.19, 1.9, 38.32], [0.45, 5.25, 36.96], [-0.94, 3.33, 36.63], [1.29, 3.94, 36.28], [0.65, 3.05, 34.93], [0.54, 5.37, 34.58], [-0.85, 3.44, 34.25], [2.13, 5.1, 32.88], [0.73, 3.18, 32.55], [0.64, 5.49, 32.17], [-0.02, 4.61, 30.81], [2.27, 5.22, 30.49], [0.82, 3.32, 30.17], [-1.19, 5.44, 40.98], [-1.38, 7.65, 40.65], [-2.74, 5.77, 40.47], [-3.37, 4.9, 39.01], [-1.14, 5.51, 38.65], [-2.53, 3.59, 38.32], [-1.89, 6.94, 36.96], [-3.28, 5.02, 36.63], [-1.05, 5.64, 36.28], [-1.7, 4.74, 34.93], [-1.8, 7.06, 34.58], [-3.2, 5.13, 34.24], [-0.21, 6.8, 32.86], [-1.59, 4.88, 32.56], [-1.72, 7.17, 32.18], [-2.34, 6.3, 30.77], [-0.09, 6.93, 30.52], [-1.54, 4.94, 30.21], [2.43, 7.98, 40.98], [-2.65, 3.42, 40.65], [0.88, 8.31, 40.47], [0.25, 7.44, 39.01], [2.48, 8.05, 38.65], [1.09, 6.13, 38.32], [-3.17, 2.71, 36.96], [0.34, 7.56, 36.63], [2.57, 8.18, 36.28], [1.92, 7.28, 34.93], [-3.08, 2.83, 34.58], [0.42, 7.68, 34.24], [-1.49, 2.57, 32.88], [2.01, 7.41, 32.52], [-2.99, 2.94, 32.19], [1.29, 8.86, 30.79], [-1.39, 2.73, 30.52], [2.16, 7.6, 30.11], [-3.54, 7.13, 40.98], [-3.72, 9.35, 40.65], [-5.08, 7.46, 40.47], [-5.71, 6.59, 39.01], [-3.48, 7.21, 38.65], [-4.87, 5.29, 38.32], [-4.23, 8.64, 36.96], [-5.62, 6.71, 36.63], [-3.39, 7.33, 36.28], [-4.04, 6.44, 34.93], [-4.14, 8.75, 34.58], [-5.54, 6.83, 34.25], [-2.56, 8.48, 32.87], [-3.95, 6.57, 32.52], [-4.06, 8.87, 32.18], [-4.72, 8.0, 30.81], [-2.44, 8.61, 30.54], [-3.87, 6.71, 30.14], [0.08, 9.67, 40.98], [-5.0, 5.11, 40.65], [-1.46, 10.0, 40.47], [-2.09, 9.13, 39.01], [0.14, 9.75, 38.65], [-1.25, 7.83, 38.32], [-5.51, 4.4, 36.96], [-2.0, 9.25, 36.63], [0.23, 9.87, 36.28], [-0.42, 8.98, 34.93], [-5.43, 4.52, 34.58], [-1.92, 9.37, 34.24], [-3.83, 4.26, 32.87], [-0.32, 9.12, 32.54], [-5.34, 4.65, 32.18], [-1.09, 10.52, 30.84], [-3.73, 4.38, 30.51], [-0.22, 9.24, 30.18], [-5.88, 8.83, 40.98], [-6.06, 11.04, 40.65], [-7.42, 9.15, 40.47], [-8.05, 8.28, 39.01], [-5.83, 8.9, 38.65], [-7.21, 6.98, 38.32], [-6.58, 10.33, 36.96], [-7.97, 8.41, 36.63], [-5.74, 9.03, 36.28], [-6.38, 8.13, 34.93], [-6.49, 10.45, 34.58], [-7.88, 8.52, 34.25], [-4.9, 10.18, 32.87], [-6.29, 8.26, 32.56], [-6.41, 10.56, 32.2], [-7.08, 9.67, 30.88], [-4.83, 10.32, 30.49], [-6.24, 8.35, 30.21], [-2.26, 11.37, 40.98], [-7.34, 6.81, 40.65], [-3.8, 11.7, 40.47], [-4.43, 10.82, 39.01], [-2.2, 11.44, 38.65], [-3.59, 9.52, 38.32], [-7.85, 6.09, 36.96], [-4.35, 10.95, 36.63], [-2.11, 11.57, 36.28], [-2.76, 10.67, 34.93], [-7.76, 6.21, 34.59], [-4.26, 11.06, 34.25], [-6.17, 5.95, 32.88], [-2.67, 10.79, 32.52], [-7.68, 6.32, 32.2], [-3.39, 12.24, 30.78], [-6.09, 6.1, 30.53], [-2.55, 10.95, 30.1], [-4.6, 13.06, 40.98], [-0.31, 1.73, 40.65], [3.22, 6.61, 40.47], [2.59, 5.74, 39.01], [-4.55, 13.13, 38.65], [-5.94, 11.21, 38.32], [-0.83, 1.01, 36.96], [2.68, 5.87, 36.63], [-4.46, 13.26, 36.28], [-5.1, 12.36, 34.93], [-0.74, 1.13, 34.59], [2.76, 5.98, 34.25], [-8.52, 7.64, 32.88], [-5.0, 12.5, 32.56], [-0.65, 1.27, 32.2], [3.61, 7.16, 30.85], [-8.42, 7.76, 30.54], [-4.91, 12.62, 30.29]], "largest_force_eV_per_A": 0.049}, "notes_on_the_results": {"warnings": ["The Fermi level has reached r²SCAN's own conduction band, whose carriers hold it back, so the barriers are less sure. The edges are read just behind the relaxed atoms.", "The joined cell has rearranged, moving an atom of P in CdSnP₂ by 1.2 Å, and another search could end elsewhere."]}, "run_times": ["structure search with the learned potential PET-MAD and D3 (232 atoms): 524 s on 16 vCPUs (AMD EPYC).", "r²SCAN+rVV10 potentials and edges of a bulk crystal in our DFT code (8 atoms): 12 s on 16 vCPUs (AMD EPYC).", "HSE06 band edges of a bulk crystal in our DFT code (8 atoms): 9 s on 16 vCPUs (AMD EPYC).", "r²SCAN+rVV10 relaxation of a slab in our DFT code, 3 runs (88 to 232 atoms): 79 to 555 s each on 16 vCPUs (AMD EPYC, Intel Xeon).", "r²SCAN+rVV10 single point of a slab in our DFT code (232 atoms): 259 s on 60 vCPUs (AMD EPYC).", "r²SCAN+rVV10 single point of a slab in our DFT code, 2 runs (88 to 144 atoms): 48 to 101 s each on 16 vCPUs (AMD EPYC)."]}